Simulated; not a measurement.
{"material": "P-42₁m BaTe₃(001) on F-43m ZnS(100)", "family": "junctions of semiconductors and insulators", "design": {"substrate": "ZnS", "film": "BaTe3", "fit": 1}, "method": "One abrupt interface between two stoichiometric slabs in vacuum, at 0 K, with the film strained to the substrate. Indices are on the axes of each space group's standard setting. Each crystal was relaxed beforehand in r²SCAN+rVV10 in VASP. The learned potential PET-MAD ranked its faces and endings, and with D3 chose the arrangement, and but for magnetic metals and some other magnets set the film's thinning and inner displacements and each slab's far face, which DFT holds as they are. r²SCAN+rVV10 in our DFT code (PAW, 480 eV, dipole correction) relaxed up to 6 Å on each side of the interface, and the same atoms of each slab alone, for up to three pairs of endings. The values are those of the pair with the highest work of separation less the cost of its two cuts, which is the potential's less what the bare slabs gain in DFT. Band edges are those of the unstrained bulk crystals in HSE06, plus any spin–orbit shift from r²SCAN in VASP, lined up by the atoms' potentials in each slab's middle, and followed to the interface along any field there.", "check_against_measurements": {"summary": "The valence offsets were compared with published measurements on 103 pairs, whatever face was measured, and the conduction offsets on 40, many of them derived from measured gaps. They were 0.91 and 0.93 eV off (root mean square). Half of the valence offsets were within 0.38 eV, but 19 missed by over 1 eV, and the worst by 3.9 eV. Sorted afterwards, those with a face that is said to be made neutral by a partly filled plane, or with a warning of a field, did no better than predicting no change, and those with a gap of over 6 eV were about 1.2 eV off. The work and the dipole are unchecked. About a fifth of the library was added after this comparison: most of its magnets, ordered alloys and semimetals, every crystal of over 24 atoms, and those with Pr, Nd or a noble gas.", "properties": {"valence offset": {"bar": "missed, with a mean error in a change of 0.92 eV, against a bar of 0.35 and 1.76 for predicting no change", "least_change_taken_as_resolved": "0.95 eV"}, "conduction offset": {"bar": "missed, with a mean error in a change of 0.70 eV, against a bar of 0.35 and 1.42 for predicting no change", "least_change_taken_as_resolved": "0.95 eV"}}}, "known_limit": "Our DFT code often warns that a k-mesh, which is shifted off Γ, lacks the crystal's symmetry. For 107 bulk crystals with that warning, the HSE06 gaps were within 0.1 eV of VASP's. Its effect on the slabs is untested.", "warnings": ["Nothing tests how far the two crystals would react in time, or whether this interface could be grown. Other faces, endings or oxygen contents can give very different values."], "caution": "Some of these results are doubtful; see the notes after them.", "substrate": {"formula": "ZnS", "space_group": "F-43m", "lattice_lengths_A": [5.37, 5.37, 5.37], "face": "(100)", "cells_in_the_ending": 2, "outer_planes_before_relaxing": "S, Zn₂ at 1.3 Å, S₂ at 2.7 Å", "on_the_relaxed_bare_face": "each element's outermost atom lies at a depth of 0.0 Å for S and 1.6 Å for Zn", "hse06_gap_eV": 3.4, "r2scan_rvv10_gap_without_spin_orbit_coupling_eV": 2.7, "spin_orbit_coupling_included": true, "bare_ionisation_energy_eV": 8.08, "bare_electron_affinity_eV": 4.68}, "film": {"formula": "BaTe3", "space_group": "P-42_1m", "lattice_lengths_A": [7.971, 7.971, 4.426], "face": "(001)", "cells_in_the_ending": 1, "outer_planes_before_relaxing": "Te₂, Te at 1.7 Å, Ba₂ at 2.2 Å, Te at 2.7 Å (the cut goes through a plane of Te₄, and leaves it partly filled, with Te₂)", "on_the_relaxed_bare_face": "each element's outermost atom lies at a depth of 0.0 Å for Te and 2.2 Å for Ba", "note": "The lattice lengths are the unstrained crystal's, and the bare levels the strained film's.", "hse06_gap_eV": 1.38, "r2scan_rvv10_gap_without_spin_orbit_coupling_eV": 1.07, "spin_orbit_coupling_included": true, "bare_ionisation_energy_eV": 6.11, "bare_electron_affinity_eV": 4.73}, "fit": "1 cell of BaTe₃(001) on 4 of ZnS(100), with [100] along [01-1], in 57.7 Å² and 96 atoms; the film is strained by −4.7% and −4.7% in the plane and +4.2% along its normal", "values": {"valence_offset_eV": 0.74, "conduction_offset_eV": -1.28, "work_of_separation_J_per_m2": 1.13, "shortest_distance_across_A": 2.62, "interface_dipole_eV": -1.23, "alignment": "straddling (type I), with the lower conduction edge in BaTe₃ and the higher valence edge in BaTe₃"}, "standard_errors": {}, "definitions": {"valence_offset_eV": "The film's valence edge less the substrate's.", "conduction_offset_eV": "The film's conduction edge less the substrate's.", "work_of_separation_J_per_m2": "The energy to part the interface into two relaxed slabs, with the film still strained.", "shortest_distance_across_A": "The shortest distance between an atom of the substrate and one of the film.", "interface_dipole_eV": "How far joining raises the film's levels against the substrate's, from where a common vacuum level puts them."}, "search": ["the learned potential PET-MAD, with D3's dispersion, relaxed 32 placings of 2 pairs of endings, and has a work of separation of 1.10 J/m² for this one", "ZnS(100) is made neutral by a partly filled outer plane, and ends, before relaxing and in 2 cells of its face, in S, Zn₂ at 1.3 Å, S₂ at 2.7 Å", "BaTe₃ ends, before relaxing and in one cell of its face, in Te₂, Te at 1.7 Å, Ba₂ at 2.2 Å, Te at 2.7 Å (the cut goes through a plane of Te₄, and leaves it partly filled, with Te₂)"], "other_endings": ["in the same DFT with ZnS ending in Zn, S₂ at 1.3 Å, Zn₂ at 2.7 Å, which ranks 0.54 J/m² behind: valence offset −0.68 eV, conduction offset −2.70 eV, dipole −0.85 eV and work of separation 0.29 J/m², with a bare ionisation energy of 6.28 eV for ZnS and Te–Zn nearest across (its joined cell's furthest atom, of Zn, moved 0.92 Å)"], "bonding": "shortest distance across 2.62 Å (Te–Zn, the film's atom first); contacts within 1.17 times their covalent radii and 0.7 Å of both atoms' shortest: Te–Zn 6.9 per nm² at 2.62–2.85 Å, Ba–S 6.9 per nm² at 3.41–3.49 Å", "structure": {"cell_A": [[0.0, 7.595, 0.0], [-7.595, 0.0, 0.0], [0.0, 0.0, 56.0]], "symbols": "S Zn Zn S S Zn Zn S S Zn Zn S S Zn Zn S S Zn Zn S S Zn Zn S S Zn Zn S S Zn Zn S S Zn Zn S S Zn Zn S S Zn Zn S S Zn Zn S S Zn Zn S S Zn Zn S Te Te Te Ba Ba Te Te Te Te Te Te Ba Ba Te Te Te Te Te Te Ba Ba Te Te Te Te Te Te Ba Ba Te Te Te Te Te Te Ba Ba Te Te Te", "substrate_atoms": 56, "positions_from_the_learned_potential_A": [[-0.0, 1.9, 7.04], [-0.0, 0.45, 8.65], [-0.0, 3.35, 8.65], [-5.7, 3.8, 9.91], [-1.9, 3.8, 9.91], [-5.67, 1.9, 11.27], [-1.93, 1.9, 11.27], [-0.0, 1.9, 12.59], [-0.0, 5.7, 12.62], [-3.8, 3.8, 13.95], [0.0, 3.8, 13.95], [-5.7, 3.8, 15.29], [-1.9, 3.8, 15.29], [-5.7, 1.9, 16.63], [-1.9, 1.9, 16.63], [0.0, 1.9, 17.98], [0.0, 5.7, 17.98], [-3.8, 3.8, 19.32], [0.0, 3.8, 19.32], [-5.69, 3.79, 20.64], [-1.89, 3.81, 20.67], [-1.88, 5.73, 22.01], [-1.87, 1.89, 21.98], [-7.59, 1.9, 23.36], [-7.59, 5.69, 23.38], [-7.17, 0.01, 24.72], [-0.42, 3.78, 24.72], [-2.17, 3.52, 26.2], [-3.8, 5.7, 7.04], [-3.8, 4.25, 8.65], [-3.8, 7.15, 8.65], [-1.9, 0.0, 9.91], [-5.7, 0.0, 9.91], [-1.88, 5.7, 11.27], [-5.72, 5.7, 11.27], [-3.8, 5.7, 12.59], [-3.8, 1.9, 12.62], [0.0, 0.0, 13.95], [-3.8, 0.0, 13.95], [-1.9, 0.0, 15.29], [-5.7, 0.0, 15.29], [-1.9, 5.7, 16.63], [-5.7, 5.7, 16.63], [-3.8, 5.7, 17.98], [-3.8, 1.9, 17.98], [0.0, 0.0, 19.32], [-3.8, 0.0, 19.32], [-1.9, 0.0, 20.64], [-5.7, 7.57, 20.67], [-5.72, 1.9, 21.98], [-5.72, 5.65, 22.01], [-3.8, 5.69, 23.35], [-3.8, 1.89, 23.28], [-3.76, 3.77, 24.66], [-3.84, 0.01, 24.66], [-5.43, 0.3, 26.2], [-2.24, 3.48, 48.96], [-5.4, 0.33, 48.96], [-3.82, 1.91, 47.3], [-3.81, 5.71, 46.75], [-0.02, 1.92, 46.75], [-0.0, 5.71, 46.0], [-1.63, 7.32, 44.43], [-5.99, 4.09, 44.43], [-2.22, 3.49, 44.37], [-5.4, 0.32, 44.38], [-3.81, 1.9, 42.69], [-3.81, 5.7, 42.13], [-0.01, 1.91, 42.13], [-0.01, 5.7, 41.58], [-1.56, 7.26, 39.88], [-6.05, 4.15, 39.88], [-2.25, 3.46, 39.78], [-5.36, 0.35, 39.78], [-3.81, 1.9, 38.07], [-3.81, 5.7, 37.52], [-0.01, 1.91, 37.52], [-0.01, 5.7, 36.97], [-1.56, 7.26, 35.27], [-6.05, 4.15, 35.26], [-2.25, 3.46, 35.16], [-5.36, 0.35, 35.17], [-3.81, 1.9, 33.46], [-3.81, 5.7, 32.91], [-0.01, 1.91, 32.91], [-0.01, 5.7, 32.36], [-1.59, 7.25, 30.62], [-6.03, 4.16, 30.62], [-2.25, 3.47, 30.68], [-5.37, 0.33, 30.68], [-3.81, 1.91, 29.02], [-3.8, 5.71, 28.21], [-0.03, 1.91, 28.37], [-0.0, 5.7, 28.06], [-1.61, 7.43, 26.34], [-5.99, 3.96, 26.35]], "relaxed_positions_A": [[-0.0, 1.9, 7.04], [-0.0, 0.45, 8.65], [-0.0, 3.35, 8.65], [-5.7, 3.8, 9.91], [-1.9, 3.8, 9.91], [-5.67, 1.9, 11.27], [-1.93, 1.9, 11.27], [-0.0, 1.9, 12.59], [-0.0, 5.7, 12.62], [-3.8, 3.8, 13.95], [0.0, 3.8, 13.95], [-5.7, 3.8, 15.29], [-1.9, 3.8, 15.29], [-5.7, 1.9, 16.63], [-1.9, 1.9, 16.63], [0.0, 1.9, 17.98], [0.0, 5.7, 17.98], [-3.8, 3.8, 19.32], [0.0, 3.8, 19.32], [-5.69, 3.79, 20.65], [-1.89, 3.82, 20.67], [-1.87, 5.74, 22.01], [-1.87, 1.89, 21.98], [-7.6, 1.9, 23.36], [-7.6, 5.7, 23.39], [-7.17, 0.02, 24.72], [-0.43, 3.77, 24.72], [-2.16, 3.51, 26.21], [-3.8, 5.7, 7.04], [-3.8, 4.25, 8.65], [-3.8, 7.15, 8.65], [-1.9, 0.0, 9.91], [-5.7, 0.0, 9.91], [-1.88, 5.7, 11.27], [-5.72, 5.7, 11.27], [-3.8, 5.7, 12.59], [-3.8, 1.9, 12.62], [0.0, 0.0, 13.95], [-3.8, 0.0, 13.95], [-1.9, 0.0, 15.29], [-5.7, 0.0, 15.29], [-1.9, 5.7, 16.63], [-5.7, 5.7, 16.63], [-3.8, 5.7, 17.98], [-3.8, 1.9, 17.98], [0.0, 0.0, 19.32], [-3.8, 0.0, 19.32], [-1.9, 0.01, 20.65], [-5.7, 7.57, 20.67], [-5.72, 1.9, 21.99], [-5.72, 5.65, 22.01], [-3.8, 5.69, 23.34], [-3.8, 1.9, 23.29], [-3.72, 3.78, 24.64], [-3.88, 0.01, 24.64], [-5.43, 0.29, 26.21], [-2.24, 3.49, 49.0], [-5.4, 0.33, 49.0], [-3.82, 1.91, 47.34], [-3.81, 5.71, 46.8], [-0.02, 1.92, 46.79], [-0.0, 5.71, 46.05], [-1.63, 7.32, 44.47], [-5.99, 4.09, 44.47], [-2.23, 3.49, 44.42], [-5.4, 0.32, 44.42], [-3.81, 1.9, 42.73], [-3.81, 5.7, 42.18], [-0.01, 1.91, 42.18], [-0.01, 5.7, 41.63], [-1.56, 7.26, 39.92], [-6.05, 4.15, 39.92], [-2.25, 3.46, 39.82], [-5.37, 0.35, 39.82], [-3.81, 1.9, 38.12], [-3.81, 5.7, 37.57], [-0.01, 1.91, 37.57], [-0.01, 5.7, 37.02], [-1.56, 7.26, 35.31], [-6.05, 4.15, 35.31], [-2.25, 3.46, 35.21], [-5.37, 0.35, 35.21], [-3.81, 1.9, 33.51], [-3.81, 5.7, 32.95], [-0.01, 1.91, 32.95], [-0.01, 5.7, 32.4], [-1.58, 7.25, 30.68], [-6.03, 4.16, 30.68], [-2.24, 3.48, 30.66], [-5.37, 0.33, 30.66], [-3.8, 1.9, 29.02], [-3.81, 5.7, 28.25], [-0.01, 1.91, 28.4], [-0.0, 5.7, 28.04], [-1.61, 7.43, 26.36], [-5.99, 3.97, 26.36]], "largest_force_eV_per_A": 0.035}, "notes_on_the_results": {"warnings": ["ZnS's bare levels, and so the dipole, are those of its partly filled plane, and may be far from a real surface's. So may the line-up, where the crystals hardly bond.", "In the slab of BaTe₃, the elements' potentials have shifted from the bulk's by amounts that differ by 0.28 eV, and their mean places its edges.", "BaTe₃'s bare levels, and so the dipole, are those of its partly filled plane, and may be far from a real surface's. So may the line-up, where the crystals hardly bond."]}, "run_times": ["structure search with the learned potential PET-MAD and D3 (96 atoms): 187 s on 16 vCPUs (AMD EPYC).", "r²SCAN+rVV10 potentials and edges of a bulk crystal in our DFT code, 2 runs (2 to 8 atoms): 4 to 6 s each on 16 vCPUs (AMD EPYC).", "HSE06 band edges of a bulk crystal in our DFT code, 2 runs (2 to 8 atoms): 9 to 32 s each on 16 vCPUs (Intel Xeon).", "r²SCAN+rVV10 relaxation of a slab in our DFT code, 5 runs (40 to 96 atoms): 40 to 191 s each on 16 vCPUs (Intel Xeon).", "r²SCAN+rVV10 single point of a slab in our DFT code, 5 runs (40 to 96 atoms): 62 to 355 s each on 16 vCPUs (Intel Xeon)."]}